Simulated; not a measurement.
{"series": "Light impurities in Ni₂Si, at Si vacancies", "what_changes": "the guest", "about": "These values are gathered from the members' own records, and the series may have further members that aren't given here. A pair of members is compared in the methods that have both. The methods disagree on it if two put it in opposite orders, each by more than any stated margin, and it's otherwise too close to tell if one is within that margin. Signs are counted likewise. A percentage is null where the mean size is within the margin. Agreement between methods doesn't show that they're right.", "quantities": [{"quantity": "the static solution energy from the guest's element, with the removed atom going to its own pure element, in eV", "methods_and_checks": ["Calculated in VASP, in an ideal crystal, at r²SCAN's structures, which began from learned potentials' searches. The other methods are single points. We found no sound measurement for this sort of guest and host, so these values are unchecked."], "members": [{"member": "H", "note": "The guest's element is taken as H₂ gas.", "r²SCAN": 1.89, "r²SCAN+rVV10": 1.96, "PBEsol": 2.02, "RPBE": 1.87}, {"member": "He", "note": "The guest's element is taken as He gas.", "r²SCAN": 4.17, "r²SCAN+rVV10": 4.28, "PBEsol": 4.42, "RPBE": 3.95}, {"member": "B", "note": "The guest's element is taken as α-rhombohedral B.", "r²SCAN": 1.27, "r²SCAN+rVV10": 1.29, "PBEsol": 1.4, "RPBE": 1.24}, {"member": "C", "note": "The guest's element is taken as diamond, which is not its standard state.", "r²SCAN": 3.46, "r²SCAN+rVV10": 3.52, "PBEsol": 3.66, "RPBE": 3.33}, {"member": "O", "note": "The guest's element is taken as O₂ gas.", "r²SCAN": 1.39, "r²SCAN+rVV10": 1.42, "PBEsol": 1.74, "RPBE": 1.63}, {"member": "F", "note": "The guest's element is taken as F₂ gas.", "r²SCAN": 1.05, "r²SCAN+rVV10": 1.05, "PBEsol": 1.5, "RPBE": 1.22}, {"member": "P", "note": "The guest's element is taken as P₂ gas, which is not its standard state. In the lowest interstitial at least one of the host's atoms has left its own site, which may take a high barrier. The values assume that such an atom stays near, though it may go off altogether and leave the guest with a vacancy. By the quicker settings, the guest in the undisturbed crystal lies about 0.6 eV higher, and would have a higher solution energy, a stronger binding to vacancies and perhaps a lower barrier, by up to that much. Its own record lists a doubt.", "r²SCAN": -0.58, "r²SCAN+rVV10": -0.74, "PBEsol": -0.72, "RPBE": -0.22}, {"member": "S", "note": "The guest's element is taken as S₂ gas, which is not its standard state. Its own record lists a doubt.", "r²SCAN": 1.27, "r²SCAN+rVV10": 1.11, "PBEsol": 1.07, "RPBE": 1.51}, {"member": "Cl", "note": "The guest's element is taken as Cl₂ gas. Its own record lists a doubt.", "r²SCAN": 3.75, "r²SCAN+rVV10": 3.64, "PBEsol": 3.68, "RPBE": 3.8}, {"member": "Ar", "note": "The guest's element is taken as Ar gas. Its own record lists a doubt.", "r²SCAN": 8.28, "r²SCAN+rVV10": 8.24, "PBEsol": 8.13, "RPBE": 8.05}, {"member": "Br", "note": "The guest's element is taken as Br₂ gas, which is not its standard state. Its own record lists a doubt.", "r²SCAN": 4.49, "r²SCAN+rVV10": 4.37, "PBEsol": 4.2, "RPBE": 4.38}, {"member": "I", "note": "The guest's element is taken as I₂ gas, which is not its standard state. Its own record lists a doubt.", "r²SCAN": 5.13, "r²SCAN+rVV10": 4.95, "PBEsol": 4.69, "RPBE": 4.98}], "agreement": {"margin": 0.03, "all methods": {"on_each_member's_sign": {"agree": 12, "disagree": 0}, "on_each_pair's_order": {"agree": 61, "disagree": 4, "too_close_to_tell": 1}}, "r²SCAN+rVV10 against r²SCAN": {"on_each_member's_sign": {"agree": 12, "disagree": 0}, "on_each_pair's_order": {"agree": 65, "disagree": 0, "too_close_to_tell": 1}, "mean_difference": -0.04, "mean_absolute_difference_as_percent_of_the_mean_size": 2.9, "mean_absolute_difference_in_changes_between_members_as_percent_of_their_mean_size": 4.4}, "PBEsol against r²SCAN": {"on_each_member's_sign": {"agree": 12, "disagree": 0}, "on_each_pair's_order": {"agree": 61, "disagree": 3, "too_close_to_tell": 2}, "mean_difference": 0.0183, "mean_absolute_difference_as_percent_of_the_mean_size": 7.6, "mean_absolute_difference_in_changes_between_members_as_percent_of_their_mean_size": 11.9}, "RPBE against r²SCAN": {"on_each_member's_sign": {"agree": 12, "disagree": 0}, "on_each_pair's_order": {"agree": 64, "disagree": 0, "too_close_to_tell": 2}, "mean_difference": 0.0142, "mean_absolute_difference_as_percent_of_the_mean_size": 5.3, "mean_absolute_difference_in_changes_between_members_as_percent_of_their_mean_size": 8.5}}}, {"quantity": "the static binding energy of an interstitial guest to the vacancy, positive where they attract, in eV", "methods_and_checks": ["Calculated in VASP, in an ideal crystal, at r²SCAN's structures, which began from learned potentials' searches. The other methods are single points. We found no sound measurement for this sort of guest and host, so these values are unchecked."], "members": [{"member": "H", "r²SCAN": 1.16, "r²SCAN+rVV10": 1.18, "PBEsol": 1.1, "RPBE": 1.04}, {"member": "He", "r²SCAN": 2.68, "r²SCAN+rVV10": 2.73, "PBEsol": 2.67, "RPBE": 2.47}, {"member": "B", "r²SCAN": 2.95, "r²SCAN+rVV10": 3.08, "PBEsol": 3.04, "RPBE": 2.57}, {"member": "C", "r²SCAN": 1.41, "r²SCAN+rVV10": 1.51, "PBEsol": 1.52, "RPBE": 1.11}, {"member": "O", "r²SCAN": 0.75, "r²SCAN+rVV10": 0.76, "PBEsol": 0.72, "RPBE": 0.65}, {"member": "F", "r²SCAN": 2.08, "r²SCAN+rVV10": 2.17, "PBEsol": 2.18, "RPBE": 1.87}, {"member": "P", "note": "In the lowest interstitial at least one of the host's atoms has left its own site, which may take a high barrier. The values assume that such an atom stays near, though it may go off altogether and leave the guest with a vacancy. By the quicker settings, the guest in the undisturbed crystal lies about 0.6 eV higher, and would have a higher solution energy, a stronger binding to vacancies and perhaps a lower barrier, by up to that much. Its own record lists a doubt.", "r²SCAN": 4.98, "r²SCAN+rVV10": 5.12, "PBEsol": 5.07, "RPBE": 4.48}, {"member": "S", "note": "Its own record lists a doubt.", "r²SCAN": 4.64, "r²SCAN+rVV10": 4.8, "PBEsol": 4.7, "RPBE": 3.94}, {"member": "Cl", "note": "Its own record lists a doubt.", "r²SCAN": 4.34, "r²SCAN+rVV10": 4.47, "PBEsol": 4.38, "RPBE": 3.82}, {"member": "Ar", "note": "Its own record lists a doubt.", "r²SCAN": 4.93, "r²SCAN+rVV10": 5.11, "PBEsol": 5.08, "RPBE": 4.39}, {"member": "Br", "note": "Its own record lists a doubt.", "r²SCAN": 5.14, "r²SCAN+rVV10": 5.31, "PBEsol": 5.27, "RPBE": 4.53}, {"member": "I", "note": "Its own record lists a doubt.", "r²SCAN": 5.55, "r²SCAN+rVV10": 5.72, "PBEsol": 5.63, "RPBE": 4.82}], "agreement": {"margin": 0.03, "all methods": {"on_each_member's_sign": {"agree": 12, "disagree": 0}, "on_each_pair's_order": {"agree": 65, "disagree": 0, "too_close_to_tell": 1}}, "r²SCAN+rVV10 against r²SCAN": {"on_each_member's_sign": {"agree": 12, "disagree": 0}, "on_each_pair's_order": {"agree": 65, "disagree": 0, "too_close_to_tell": 1}, "mean_difference": 0.112, "mean_absolute_difference_as_percent_of_the_mean_size": 3.3, "mean_absolute_difference_in_changes_between_members_as_percent_of_their_mean_size": 3.4}, "PBEsol against r²SCAN": {"on_each_member's_sign": {"agree": 12, "disagree": 0}, "on_each_pair's_order": {"agree": 65, "disagree": 0, "too_close_to_tell": 1}, "mean_difference": 0.0625, "mean_absolute_difference_as_percent_of_the_mean_size": 2.3, "mean_absolute_difference_in_changes_between_members_as_percent_of_their_mean_size": 3.7}, "RPBE against r²SCAN": {"on_each_member's_sign": {"agree": 12, "disagree": 0}, "on_each_pair's_order": {"agree": 66, "disagree": 0}, "mean_difference": -0.41, "mean_absolute_difference_as_percent_of_the_mean_size": 12.1, "mean_absolute_difference_in_changes_between_members_as_percent_of_their_mean_size": 12.9}}}]}